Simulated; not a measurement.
{"property": "cleavage", "host": "LiF", "host_structure": "rock-salt", "plane": "(2 1 1)", "series": ["The cleavage of rock-salt LiF", "The cleavage of rock-salt crystals on (2 1 1)"], "definition": "The work of separation is the energy to part the crystal at a cut, per unit area, and so is the sum of the two new faces' energies. The rigid one moves the two sides apart with no atom relaxed, and the traction is its slope with the opening. The cut is the one with the lowest relaxed work that was found in the plane's own cell, and the lowest work also counts any wider cell that was searched. Griffith's toughness is the stress intensity at which a sharp mode-I crack on this plane releases the lowest work, by anisotropic elasticity in plane strain. It is given as a range over the directions of the crack's front. It leaves out lattice trapping and plastic flow, so a ductile metal's real toughness is far higher. The z axis is the plane's normal, so a slab's upper face is (2 1 1).", "method": "r²SCAN in VASP 6.6.1 (a patched build), on 38 atoms that are 15.5 Å thick, in a cell of 2.82 × 6.91 Å, with about 12.5 Å of vacuum once they're apart. The learned potential PET-MAD ranked 2 cuts of the plane's own cell, and searched the lowest for other forms, in 36 relaxations from shakes and bursts of heat. It searched 3 doubled cells likewise, for reconstructions and stepped cuts, in 3090 more. r²SCAN then relaxed the starts that are listed, and every value and structure here is DFT's. No atom was added or removed, and a reconstruction of a longer period would be missed. Proposed forms in which a layer peels off were left out, since in a metastable crystal they begin another phase. So were clean faces on which the search's heat or hard shakes had put an atom on another element's site, or sunk one metal below another, which takes diffusion. The slab's middle, with 10 of its atoms, was held as in the crystal. The rest was relaxed on 12 k-points, and the energy is on 32 k-points, with Gaussian smearing of 0.07 eV and, where its faces differ, a dipole correction. A relaxation had that only if the slab has a gap and its two vacuum levels differ by over 1 eV. The closed cell has the same points in the plane, and its cut was opened by lengthening its third vector. All values are from plane waves to 600 eV and the PAW datasets Li_sv_GW and F_GW_new. Stresses were corrected for the basis's Pulay stress. Moments, parallel on each face, were tried on the atoms that lose bonds, in the rigid cut and in any low slab with a gap under 0.6 eV. A magnetic state is given if it's over 4 meV lower, so where moments are just setting in, a traction can be too high by a few per cent of the peak. PBEsol and r²SCAN+rVV10 repeated the key energies, and the traction at r²SCAN's peak, as single points on its structures, strained to their own lattices, but for r²SCAN+rVV10, which is on r²SCAN's. HSE06 repeated the relaxed work on the unstrained structures and 12 k-points, with r²SCAN's change to the finer mesh added. The other functionals had the starting moments of r²SCAN's magnetic states, and tried no others. Bader's charges are from critic2. Neighbours are listed out to 2.43 Å, or to 1.22 times the nearest one's distance if that is more, and gaps are those on the k-mesh. There is no spin–orbit coupling, zero-point motion or temperature.", "known_errors": "On the cases calculated so far, the main method missed its check against published measurements, most of them taken from abstracts or at second hand: Griffith's toughness was off by 31% (0.18 MPa√m) at the median of 37 measured planes of brittle crystals, and too low in 25, and the order was right in 92% of the pairs whose measurements differ by over 30%. The plane of lowest toughness was one that is seen to cleave most readily in 36 of 47 crystals. In a sample of planes, a finer k-mesh or a thicker slab moved the work by under 1%, but by 3% where a face reconstructs deeply. Single points in a second code, our DFT code, on the same structures gave most works within 2%, and all within about 4%. With dispersion a slab still attracts its images: twice the vacuum raised such functionals' works by up to 0.013 J/m², which is 3% of a layered crystal's. A harder search of the wider cells was then added wherever a wider form competes, except in metallic elements, but such a plane may have a still lower one. The traction is that of the cut of the lowest rigid work, and on the learned potential another cut's peak is over 10% lower in 4% of planes.", "doubts": ["Some of these results are doubtful; see the notes after them."], "rigid_work_of_separation_J_per_m2": {"r2SCAN": 4.14, "PBEsol": 3.82, "r2SCAN+rVV10": 4.37}, "relaxed_work_of_separation_J_per_m2": {"r2SCAN": 2.09, "PBEsol": 1.796, "r2SCAN+rVV10": 2.35, "HSE06": 1.727}, "relaxed_work_of_separation_in_a_wider_cell_J_per_m2": {"r2SCAN": 1.711, "PBEsol": 1.433, "r2SCAN+rVV10": 1.987, "HSE06": 1.348}, "agreement_on_the_lowest_work": "The methods span 0.639 J/m², or 39% of their mean size.", "peak_traction_GPa": {"r2SCAN": 21.6, "PBEsol": 19.7, "r2SCAN+rVV10": 22.5}, "agreement_on_the_traction": "The methods span 2.8 GPa, or 13% of their mean size.", "opening_at_the_peak_r2SCAN_ang": 0.6, "Griffith_toughness_r2SCAN_MPa_sqrt_m": [0.51, 0.52], "stiffness_along_the_normal_r2SCAN_GPa": 169, "cut": {"bonds_broken_in_the_cell": "8 Li–F of 1.99 Å", "outermost_atoms": "1 Li + 1 F on both faces", "gap_between_its_atomic_planes_ang": 0.81, "bonds_broken_per_nm2": 41.0, "rigid_work_per_broken_bond_r2SCAN_eV": 0.63}, "perfect_crystal_r2SCAN": {"space_group": "Fm-3m (225)", "conventional_cell_to_which_the_indices_refer": {"a_ang": 3.989}, "gap_eV": 10.31, "atoms": [{"element": "Li", "neighbours_ang": "6 F at 1.995", "bader_charge_e": 0.91}, {"element": "F", "neighbours_ang": "6 Li at 1.995", "bader_charge_e": -0.91}]}, "rigid_opening_r2SCAN": {"columns": ["opening_ang", "energy_J_per_m2", "traction_GPa", "gap_eV"], "rows": ["0 | 0.0 | 0.05 | 10.32", "0.15 | 0.081 | 10.2 | 10.07", "0.3 | 0.284 | 16.3 | 9.63", "0.45 | 0.558 | 19.9 | 9.09", "0.6 | 0.867 | 21.6 | 8.5", "0.68 | 1.038 | 21.5 | 8.18", "0.8 | 1.296 | 21.4 | 7.7", "1.05 | 1.811 | 19.2 | 6.78", "1.4 | 2.428 | 15.3 | 5.67", "1.9 | 3.076 | 10.4 | 4.52", "2.6 | 3.604 | 5.14 | 3.62", "3.6 | 3.933 | 1.98 | 3.16", "apart | 4.135 | – | 3.12"]}, "starts_on_the_coarser_mesh_r2SCAN": [{"start": "the rigid cut", "work_J_per_m2": 2.66}, {"start": "the potential's lowest", "work_J_per_m2": 2.09, "ended": "as the one given"}, {"start": "a shake of the best", "work_J_per_m2": 2.09}, {"start": "the potential's lowest", "cells": 2, "cut": "another, which is stepped", "work_J_per_m2": 1.71, "ended": "as the one given"}, {"start": "the potential's lowest", "cells": 2, "cut": "another, which is stepped", "work_J_per_m2": 1.75}, {"start": "a shake of the best", "cells": 2, "cut": "another, which is stepped", "work_J_per_m2": 1.71}], "relaxed_slab_r2SCAN": {"slab_gap_eV": 6.16, "ionisation_energy_of_the_highest_filled_level_which_may_be_a_surface_state_eV": 6.49, "outermost_atoms_of_either_face": [{"element": "Li", "depth_ang": 0.0, "moved_outwards_ang": 0.42, "moved_sideways_ang": 2.91, "neighbours_ang": "1 F at 1.734, 2 F at 1.785", "bader_charge_e": 0.9}, {"element": "F", "depth_ang": 0.22, "moved_outwards_ang": 0.2, "moved_sideways_ang": 0.16, "neighbours_ang": "2 Li at 1.785, 2 Li at 2.098, 1 Li at 2.374", "bader_charge_e": -0.91}, {"element": "F", "depth_ang": 1.24, "moved_outwards_ang": 0.0, "moved_sideways_ang": 0.17, "neighbours_ang": "1 Li at 1.734, 2 Li at 1.917, 1 Li at 1.944", "bader_charge_e": -0.9}, {"element": "Li", "depth_ang": 1.32, "moved_outwards_ang": -0.09, "moved_sideways_ang": 0.1, "neighbours_ang": "2 F at 1.882, 1 F at 1.950, 2 F at 2.098", "bader_charge_e": 0.91}, {"element": "F", "depth_ang": 2.03, "moved_outwards_ang": 0.01, "moved_sideways_ang": 0.03, "neighbours_ang": "2 Li at 1.882, 2 Li at 1.966, 1 Li at 1.982", "bader_charge_e": -0.91}], "structure": {"cell_ang": [[2.821, 0.0, 0.0], [0.0, 6.91, 0.0], [0.0, 0.0, 27.2]], "atoms_ang": ["Li 2.821 0.238 5.834", "F -4.231 8.219 6.052", "Li 2.821 -4.504 7.152", "F -2.821 5.931 7.069", "Li 4.232 -6.972 7.989", "F -1.410 3.427 7.866", "Li 5.642 -9.188 8.516", "F 0.000 1.168 8.658", "Li 7.053 -11.483 9.521", "F 1.411 -1.159 9.510", "Li 8.463 -13.838 10.345", "F 2.821 -3.464 10.317", "Li 9.874 -16.139 11.107", "F 4.232 -5.764 11.125", "Li 11.284 -18.426 11.950", "F 5.642 -8.061 11.950", "Li 12.695 -20.729 12.765", "F 7.053 -10.364 12.765", "Li 14.105 -23.033 13.579", "F 8.463 -12.668 13.579", "Li 15.516 -25.336 14.393", "F 9.874 -14.971 14.393", "Li 16.926 -27.639 15.208", "F 11.284 -17.274 15.208", "Li 18.336 -29.926 16.052", "F 12.695 -19.571 16.033", "Li 19.747 -32.227 16.813", "F 14.105 -21.871 16.841", "Li 21.157 -34.582 17.638", "F 15.516 -24.177 17.648", "Li 22.568 -36.877 18.642", "F 16.926 -26.503 18.500", "Li 23.978 -39.093 19.169", "F 18.336 -28.762 19.292", "Li 25.389 -41.561 20.006", "F 19.747 -31.266 20.089", "Li 25.389 -46.303 21.324", "F 21.157 -33.555 21.107"]}}, "slab_in_the_wider_cell_r2SCAN": {"cell": "5.64 × 6.91 Å", "sort": "a stepped cut, which shares the atoms otherwise between the sides", "slab_gap_eV": 7.34, "ionisation_energy_of_the_highest_filled_level_which_may_be_a_surface_state_eV": 8.3, "outermost_atoms_of_either_face": [{"element": "F", "depth_ang": 0.0, "neighbours_ang": "3 Li at 1.835", "bader_charge_e": -0.91}, {"element": "Li", "depth_ang": 0.79, "neighbours_ang": "1 F at 1.836, 2 F at 1.896, 1 F at 1.939", "bader_charge_e": 0.91}, {"element": "F", "depth_ang": 1.35, "neighbours_ang": "2 Li at 1.937, 2 Li at 2.042, 1 Li at 2.065", "bader_charge_e": -0.91}, {"element": "F", "depth_ang": 1.48, "neighbours_ang": "2 Li at 1.891, 2 Li at 1.931, 1 Li at 2.101", "bader_charge_e": -0.91}, {"element": "Li", "depth_ang": 1.52, "neighbours_ang": "1 F at 1.832, 2 F at 1.859, 1 F at 1.953", "bader_charge_e": 0.91}], "structure": {"cell_ang": [[5.642, 0.0, 0.0], [0.0, 6.91, 0.0], [0.0, 0.0, 28.0]], "atoms_ang": ["Li 4.105 -2.232 6.420", "F -2.813 10.530 5.626", "Li 7.194 -2.230 6.412", "F 0.006 5.706 6.974", "Li 2.825 -4.317 7.143", "F -2.814 5.891 7.108", "Li 7.024 -6.964 7.948", "F 1.449 3.555 7.941", "Li 4.271 -6.960 7.948", "F -1.441 3.552 7.944", "Li 8.467 -9.182 8.794", "F 2.827 1.210 8.521", "Li 5.644 -9.276 8.680", "F 0.006 1.071 8.680", "Li 9.920 -11.513 9.433", "F 4.233 -1.134 9.535", "Li 7.015 -11.512 9.428", "F 1.421 -1.135 9.535", "Li 11.295 -13.817 10.335", "F 5.647 -3.463 10.324", "Li 8.472 -13.813 10.359", "F 2.826 -3.457 10.339", "Li 12.695 -16.133 11.143", "F 7.066 -5.757 11.115", "Li 9.884 -16.134 11.146", "F 4.230 -5.757 11.116", "Li 14.110 -18.415 11.932", "F 8.466 -8.059 11.957", "Li 11.294 -18.426 11.938", "F 5.646 -8.061 11.956", "Li 15.515 -20.729 12.765", "F 9.874 -10.365 12.765", "Li 12.694 -20.729 12.765", "F 7.053 -10.365 12.765", "Li 16.926 -23.033 13.579", "F 11.284 -12.668 13.579", "Li 14.105 -23.033 13.579", "F 8.463 -12.668 13.579", "Li 18.336 -25.336 14.393", "F 12.694 -14.971 14.393", "Li 15.515 -25.336 14.393", "F 9.874 -14.971 14.393", "Li 19.747 -27.639 15.208", "F 14.105 -17.275 15.208", "Li 16.926 -27.639 15.208", "F 11.284 -17.275 15.208", "Li 21.147 -29.943 16.034", "F 15.512 -19.579 16.016", "Li 18.331 -29.954 16.040", "F 12.691 -19.580 16.015", "Li 22.557 -32.235 16.826", "F 16.927 -21.882 16.856", "Li 19.746 -32.236 16.829", "F 14.091 -21.882 16.857", "Li 23.969 -34.556 17.613", "F 18.332 -24.182 17.633", "Li 21.146 -34.551 17.637", "F 15.510 -24.176 17.648", "Li 25.426 -36.857 18.545", "F 19.737 -26.504 18.437", "Li 22.522 -36.856 18.539", "F 16.925 -26.505 18.437", "Li 26.797 -39.093 19.292", "F 21.151 -28.710 19.292", "Li 23.975 -39.187 19.178", "F 18.331 -28.849 19.451", "Li 28.170 -41.409 20.024", "F 22.599 -31.192 20.028", "Li 25.418 -41.405 20.024", "F 19.709 -31.194 20.032", "Li 29.617 -44.052 20.829", "F 23.972 -33.530 20.864", "Li 25.247 -46.139 21.560", "F 21.152 -33.345 20.998", "Li 28.337 -46.137 21.552", "F 23.970 -38.169 22.346"]}}, "notes_on_the_results": {"doubts": ["Even in the plane's own cell, the clean faces are a reconstruction that the search found, and which may need heat to form. Relaxed as they were cut, their work without spin is 0.57 J/m², or 27%, higher."]}, "run_times": ["r²SCAN relaxation of the crystal, in VASP (2 atoms): 60 s on 16 vCPUs (AMD EPYC).", "a search of cuts and their faces on the learned potential PET-MAD (38 atoms): 131 s on 16 vCPUs (Intel Xeon).", "r²SCAN relaxation of a slab, in VASP, 6 runs (38 to 76 atoms): 685 to 7,113 s each on 32 vCPUs (AMD EPYC).", "r²SCAN relaxation of a slab, from a shake, in VASP, 2 runs (38 to 76 atoms): 2,055 to 6,235 s each on 32 vCPUs (AMD EPYC).", "r²SCAN single point of the closed cell, in VASP, 2 runs (38 atoms): 78 to 224 s each on 32 vCPUs (AMD EPYC, Intel Xeon).", "r²SCAN single point of a slab, in VASP, 7 runs (38 to 76 atoms): 145 to 962 s each on 32 vCPUs (AMD EPYC, Intel Xeon).", "r²SCAN single point of a partly opened cut, in VASP, 11 runs (38 atoms): 186 to 358 s each on 32 vCPUs (AMD EPYC).", "PBEsol relaxation of the crystal, in VASP (2 atoms): 10 s on 16 vCPUs (AMD EPYC).", "PBEsol single point of the closed cell, in VASP (38 atoms): 91 s on 32 vCPUs (AMD EPYC).", "PBEsol single point of a slab, in VASP, 4 runs (38 to 76 atoms): 139 to 677 s each on 32 vCPUs (AMD EPYC).", "PBEsol single point of a partly opened cut, in VASP (38 atoms): 140 s on 32 vCPUs (AMD EPYC).", "r²SCAN+rVV10 single point of the closed cell, in VASP (38 atoms): 129 s on 32 vCPUs (AMD EPYC).", "r²SCAN+rVV10 single point of a slab, in VASP, 4 runs (38 to 76 atoms): 278 to 854 s each on 32 vCPUs (AMD EPYC, Intel Xeon).", "r²SCAN+rVV10 single point of a partly opened cut, in VASP (38 atoms): 153 s on 32 vCPUs (AMD EPYC).", "HSE06 single point of the closed cell, in VASP (38 atoms): 1,907 s on 32 vCPUs (AMD EPYC).", "HSE06 single point of a slab, in VASP, 3 runs (38 to 76 atoms): 1,958 to 9,703 s each on 32 vCPUs (AMD EPYC).", "a search of faces in a wider cell on the learned potential PET-MAD, 6 runs (76 atoms): 1,256 to 4,889 s each on 16 vCPUs (AMD EPYC, Intel Xeon).", "r²SCAN phonons and stiffness of the unstrained crystal, in VASP (32 atoms): 266 s on 32 vCPUs (Intel Xeon)."]}